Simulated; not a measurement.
{"film": "amorphous In–Ga–Zn oxide (In:Ga:Zn = 2:3:1)", "defect": "an added N₂ molecule", "series": "N₂ molecules in amorphous In–Ga–Zn oxide (In:Ga:Zn = 2:3:1), from site to site", "method": "Plane-wave PAW DFT in our DFT code, at the one k-point (¼, ¼, ¼) and at the film's own fixed lattice. r²SCAN found the structures, with the middle of a smooth cutoff at 330 eV in the searches and then at 540 eV. HSE06, DD-PBE0 and HISS are single points at those structures, at 510 eV. DD-PBE0 has 1/ε∞ = 0.282 of exact exchange, by the film's calculated ε∞, and HISS is a double range-separated hybrid. An even number of electrons was relaxed without spin, and then tested for a lower magnetic state in r²SCAN, but not in the hybrids. \"HSE06, relaxed\" is no single point, but has each structure converged again in HSE06. At each charge DFT relaxed starting structures about the site. Where a first round of those gave a form of the wanted sort, with an even number of electrons, a learned potential proposed more. The lowest form of that sort was taken, which needn't be the lowest in the cell. Where hops were searched, it then settled, step by step, into any lower minimum that it reaches with its charge kept, either over less than 0.2 eV or, if that minimum is no hop away, by a way no higher than its lowest hop. The film wasn't annealed about it. Only whole, neutral N₂ was searched. The first starts lay within about 3.5 Å of the chosen O, and were followed wherever they relaxed to. No dispersion correction was added, which would lower a molecule's energy in the film. Its turning and rattling are treated as harmonic vibrations, which is crude in a wide void. A hop moves the defect by over 1.5 Å, or changes which anions are bonded to each other. It keeps its charge all the way, and in r²SCAN has a barrier back of at least 0.15 eV. Ways on which the charge leaves for a band weren't aimed at, and don't count. A hop may only cross the void that it's in, and leaving that can take several times as much, so the lowest doesn't show how mobile it is. It starts beside its cell's widest void, so the barriers to leaving that are probably higher than those between narrower places. A hop's barrier is r²SCAN's highest saddle over the start, with no zero-point energy or correction for images. Where it has several, those within 0.1 eV of that one were tested too, and some lower ones, as where its prefactor is large. Its rate adds the waiting time over any of them that lengthens the wait by a quarter or more in some method. An untested one may still be the slowest. A rate is along that one way, and counts no time in any minimum but the start. A hop's end may fall further. A single hop may be undone, so these aren't the activation energies of diffusion. Climbing-image nudged elastic bands (NEBs) ran towards the likeliest neighbouring minima. A saddle was sought at each hump, and any that converged was relaxed down both sides, until saddles, or NEBs with no hump, joined the two ends, or a few rounds had run. The lowest hops found are given, with each sort of end in turn. Rates are from harmonic transition-state theory with quantum modes and no thermal expansion, times Skodje and Truhlar's tunnelling factor for a parabolic barrier. A prefactor is one saddle's rate divided by exp(−barrier/kT), so it includes the zero-point energy, which the barrier leaves out. Every method's rate has r²SCAN's prefactor, in which any other mode within 15 cm⁻¹ of zero counts as 15. The modes are the whole cell's, at the lower cutoff. Structures and charges are r²SCAN's. A way that was still unjoined after a few rounds of NEBs was dropped, unless those put it under every joined hop, in which case more were run. In, Ga and Zn count as bonded to O, F or N within 2.65, 2.35 and 2.5 Å, and to Cl within 0.35 more. Two anions are bonded within 2.1 Å, or 2.3 with Cl. A metal's count of O leaves out an added O₂. Its bond to O is broken or made if it passes that length by 0.15 Å on both sides.", "film's_making": "The film is modelled by 8 cubic, periodic and stoichiometric cells of 174 atoms, with no surface and no hydrogen of their own. A learned potential cooled each from a melt, at 10 K/ps from 1,900 to 700 K, at no pressure. r²SCAN relaxed the cells to zero pressure, though a cube keeps a shear stress of about 1 GPa, and aged them: it put a vacancy (neutral, and +2) or a proton at each O, or a hydride beside each metal atom, relaxed, undid that and relaxed again, and kept any form that was over 0.04 eV lower with no O–O or metal–metal bond. A wider search can still find lower ones. A sputtered or ALD film isn't made so, and its structure may differ.", "known_errors": "At 14 sites of seven such defects in two compositions, r²SCAN's search was repeated with about twice the starts and paths. Two, of F and Cl in an O's place, found lower starts and hadn't ended. Of the others' 14 lowest barriers, eight stayed within 0.05 eV, and six fell, by 3 to 23%, so a lower hop is often missed. Converged again in cells four times as large, in r²SCAN at the lower cutoff, 13 barriers moved by 0.06 eV (root mean square; 4% of their mean), and one of them by about 20%. Another, which moves 26 atoms, didn't converge there. At the same structures, 94 r²SCAN barriers, none of them O₂'s, differed in VASP by 0.05 eV (root mean square; 4% of their mean), and the oxide ion's by 9%. Against the RPA at the same structures, 131 barriers of F, Cl, N₂ and the oxide ion differed by 8% in r²SCAN, 4% in HSE06, 5% in DD-PBE0 and 14% in HISS (root mean squares, over their mean of 1.3 eV). These defects' prefactors weren't tested, and nor was the harmonic approximation.", "lab_check": "We know of no measured barrier or rate that is surely this defect's, so these values are unchecked.", "cell": {"atoms": "In24 Ga36 Zn12 O102", "side_Å": 12.98, "film's_density_g/cm³": 5.81}, "site": "cell 7, site 109, an O that was chosen beside its cell's widest void", "charges": [{"charge": "0", "start": {"it_is": "an N₂ molecule", "bonds": ["N–N at 1.099 Å"], "its_anions": [{"atom": "N", "its_metals_(and_how_many_O_each_has)": "Zn at 2.23 Å (5 O)", "Bader_charge_e": -0.07}, {"atom": "N", "its_metals_(and_how_many_O_each_has)": "none", "Bader_charge_e": -0.05}]}, "search": "24 relaxations at neighbouring places, 24 NEBs and 18 saddles, some of which may be the same", "hops": [{"hop": "N₂ moves to another place", "its_move_Å": 4.85, "saddles_on_the_way": 3, "film's_change": {"furthest_move": "N by 5.02 Å", "move_over_0.5_Å": "2 N, 5 O, 1 In, 1 Zn and 2 Ga", "bonds_broken": "3 In–O, 2 Ga–O and 1 Zn–O", "bonds_made": "2 In–O, 2 Ga–O and 2 Zn–O"}, "saddle": {"its_unstable_mode_moves_most": "N", "bonds": ["N–N at 1.105 Å"], "its_anions": [{"atom": "N", "its_metals_(and_how_many_O_each_has)": "In at 2.31 Å (4 O)", "Bader_charge_e": -0.11}, {"atom": "N", "its_metals_(and_how_many_O_each_has)": "In at 2.55 Å (5 O)", "Bader_charge_e": -0.03}], "atoms_within_3.5_Å_of_the_moving_N_xyz": "N 0.00 0.00 0.00; N 1.03 0.20 -0.36; In -1.28 -0.47 -1.86; O -0.11 -0.41 2.45; O -1.75 1.54 -1.49; In 1.97 -0.21 1.98; O 1.18 2.41 -0.83; O 0.49 -1.41 -2.50; O -2.25 -1.87 -0.81; O 2.58 -1.54 0.44; O -1.55 2.19 1.61; Zn -1.29 -1.85 2.26; O 1.36 1.76 2.32; Ga -0.57 2.99 -1.22; Ga -0.51 1.42 2.91", "imaginary_wavenumber_cm⁻¹": 40}, "end": {"it_is": "an N₂ molecule", "bonds": ["N–N at 1.096 Å"], "its_anions": [{"atom": "N", "its_metals_(and_how_many_O_each_has)": "Zn at 2.28 Å (5 O)", "Bader_charge_e": 0.03}, {"atom": "N", "its_metals_(and_how_many_O_each_has)": "In at 2.44 Å (4 O)", "Bader_charge_e": -0.1}]}, "end_over_the_start_eV": {"r²SCAN": 1.04, "HSE06": 1.18, "DD-PBE0": 1.23, "HISS": 1.46}, "barrier_eV": {"r²SCAN": 1.6, "HSE06": 1.73, "DD-PBE0": 1.77, "HISS": 1.93}, "barrier's_range_across_methods": {"eV": 0.33, "percent_of_their_mean": 19}, "zero-point_change_eV": -0.01, "rates": {"100 °C": {"prefactor_THz": 5.2, "log10_of_the_rate_per_second": {"r²SCAN": -8.9, "HSE06": -10.7, "DD-PBE0": -11.2, "HISS": -13.3}, "range_in_decades": 4.4}, "250 °C": {"prefactor_THz": 4.8, "log10_of_the_rate_per_second": {"r²SCAN": -2.7, "HSE06": -4.0, "DD-PBE0": -4.4, "HISS": -5.9}, "range_in_decades": 3.2}, "400 °C": {"prefactor_THz": 4.6, "log10_of_the_rate_per_second": {"r²SCAN": 0.7, "HSE06": -0.3, "DD-PBE0": -0.6, "HISS": -1.8}, "range_in_decades": 2.5}}, "notes": ["At the end, relaxing in HSE06 led to another structure, with a move of 0.9 Å, so that has no value."]}], "barriers_of_the_other_hops_that_were_found,_in_r²SCAN_at_the_lower_cutoff_eV": [2.38, 2.78, 3.4], "notes": ["It also shifts to and from a neighbouring place, over less than 0.2 eV and with too low a barrier back to count as a hop.", "At the start, relaxing in HSE06 led to another structure, with a move of 0.5 Å, so that has no value."]}], "note_on_the_runs": "A run of rough relaxations has up to four, with the time of all and the steps of the longest.", "run_times": ["rough r²SCAN relaxations of a search, in our DFT code, 6 runs (176 atoms): 729 to 1,243 s each on 4 vCPUs (AMD EPYC, AMD EPYC 9755, Intel Xeon).", "rough r²SCAN bands, with their saddles and descents, in our DFT code, 24 runs (176 atoms): 207 to 9,549 s each on 4 vCPUs (AMD EPYC, AMD EPYC 9755, Intel Xeon).", "r²SCAN saddle search and single point, in our DFT code (176 atoms): 388 s on 8 vCPUs (AMD EPYC 9755).", "single points in HSE06, DD-PBE0, HISS, with the search for lower states, in our DFT code, 2 runs (176 atoms): 46 to 53 s each on one H100.", "HSE06 saddle search and single point, in our DFT code (176 atoms): 39 s on one H100.", "r²SCAN relaxation and single point, in our DFT code (176 atoms): 349 s on 8 vCPUs (AMD EPYC 9755).", "HSE06 relaxation and single point, in our DFT code (176 atoms): 43 s on one H100.", "the whole cell's rough r²SCAN force constants, by finite differences, in our DFT code, 2 runs (176 atoms): 210 to 221 s each on one H100."]}